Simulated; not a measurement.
{"series": "Co clusters on Ge(100)-(2×1), with one H on each dimer atom", "what_changes": "the number of atoms", "about": "These values are gathered from the members' own records, and the series may have further members that aren't given here. A pair of members is compared in the methods that have both. The methods disagree on it if two put it in opposite orders, each by more than any stated margin, and it's otherwise too close to tell if one is within that margin. Signs are counted likewise. A percentage is null where the mean size is within the margin. Agreement between methods doesn't show that they're right.", "quantities": [{"quantity": "energy per atom over the bulk metal, in eV", "methods_and_checks": ["Slab DFT in our DFT code, on the lowest flat and heaped clusters that a search with learned potentials and DFT found. Each semilocal method relaxed those, and any hybrid's or VASP's values are single points. A positive binding is a gain. One that breaks or much stretches a bond of the slab counts as reacted, and is used only where no other was found, or where most clusters react. A cluster is heaped if an atom sits on top of others, or stands over 1.2 Å above one and clearly further from the slab, so an upright one counts. Any other is called flat, and can be tilted, puckered or even three-dimensional. Either may be a saddle. This method missed our own marks against measurements. In r²SCAN+rVV10, dimers' binding on metals had a median error of 47% (0.09 eV; always guessing the measured median gives 34%), too strong in 6 of 14, with the right sign in 10 of 11 changes over 0.1 eV. Lone atoms' binding, nearly all on metals, had a median error of 26% (0.53 eV; always guessing the measured median gives 15%), too strong in 21 of 26, with the right sign in 48 of 62 changes over 0.1 eV. Whether the flat cluster of six is the lower gave the observed wetting in 50 of 59 pairs, and wrongly said 'wets' in 9 and 'does not wet' in 0, while guessing that metals alone are wetted gets 50. No nitride, silica or passivated face was among these. The search can miss a form's lowest cluster, and the slab, its mesh or a sheet's cell can be too small. A search of twice the effort from another seed, on 25 random pairs whose surface mostly stays intact, ended over 0.1 eV lower for 8 of 129 structures and as much higher for 1 (by at most 1.2 eV, or 11% of that one's binding against free atoms). It found 6 forms that the first hadn't, and missed 3. With a denser mesh (and a metal one layer thicker) or a wider sheet, the binding per atom of 12 clusters of four against free atoms moved by at most 0.09 eV (2%). Heaped less flat moved by at most 0.11 eV (10% of its mean size), but for one case whose new search missed the lowest heap, by 2.0 eV."], "members": [{"member": "2 atoms", "note": "In PBEsol and rev-vdW-DF2 its lone adatom is another, from a wider search. The surface reacts, and a lower structure may well have been missed.", "r²SCAN+rVV10": 1.71, "PBEsol": 1.67, "rev-vdW-DF2": 1.67}, {"member": "3 atoms", "note": "In PBEsol and rev-vdW-DF2 its lone adatom is another, from a wider search. The surface reacts, and a lower structure may well have been missed.", "r²SCAN+rVV10": 1.49, "PBEsol": 1.5, "rev-vdW-DF2": 1.5}], "agreement": {"margin": 0.04, "all methods": {"on_each_member's_sign": {"agree": 2, "disagree": 0}, "on_each_pair's_order": {"agree": 1, "disagree": 0}}, "PBEsol against r²SCAN+rVV10": {"on_each_member's_sign": {"agree": 2, "disagree": 0}, "on_each_pair's_order": {"agree": 1, "disagree": 0}, "mean_difference": -0.015, "mean_absolute_difference_as_percent_of_the_mean_size": 1.6, "mean_absolute_difference_in_changes_between_members_as_percent_of_their_mean_size": 22.7}, "rev-vdW-DF2 against r²SCAN+rVV10": {"on_each_member's_sign": {"agree": 2, "disagree": 0}, "on_each_pair's_order": {"agree": 1, "disagree": 0}, "mean_difference": -0.015, "mean_absolute_difference_as_percent_of_the_mean_size": 1.6, "mean_absolute_difference_in_changes_between_members_as_percent_of_their_mean_size": 22.7}}}]}